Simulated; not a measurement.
{"material": "Pm-3m YZn(100) on I4mm Pb₂ZrTiO₆(110) [perovskite (100)]", "family": "metals on semiconductors and insulators", "design": {"substrate": "Pb2ZrTiO6", "film": "YZn", "fit": 1}, "method": "One abrupt interface between two stoichiometric slabs in vacuum, at 0 K, with the film strained to the substrate. Indices are on the axes of each space group's standard setting. Each crystal was relaxed beforehand in r²SCAN+rVV10 in VASP. The learned potential PET-MAD ranked its faces and endings, and with D3 chose the arrangement, and but for magnetic metals and some other magnets set the film's thinning and inner displacements and each slab's far face, which DFT holds as they are. r²SCAN+rVV10 in our DFT code (PAW, 480 eV, dipole correction) relaxed up to 6 Å on each side of the interface, and the same atoms of each slab alone, for up to three pairs of endings. The values are those of the pair with the highest work of separation less the cost of its two cuts, which is the potential's less what the bare slabs gain in DFT. Band edges are those of the unstrained bulk crystals in HSE06, plus any spin–orbit shift, lined up by the atoms' potentials in each slab's middle, and followed to the interface along any field there. The spin–orbit shifts of Pb₂ZrTiO₆ are HSE06's own, on that build. They're how far the whole zone's edges move, against the mean potential, when the coupling is turned on.", "check_against_measurements": {"summary": "The barriers were compared with published measurements on 249 pairs, whatever face was measured and with a pair's two barriers related by its measured gap, and were 0.45 eV off for electrons and 0.53 for holes (root mean square), with the largest misses on wide gaps. Their differences between two substrates under one metal beat predicting none, though for electrons only narrowly without the gaps of over 5 eV, but those between two metals on one substrate didn't: they were 0.44 eV off against 0.38, though 70% of those measured at 0.2 eV or more had the right sign. The works were compared with those of 62 pairs, mostly from liquid drops on ceramics or glass and then raised by 28% (the median by which the solid metals' calculated surface energies exceed their liquids' measured surface tensions), and were 0.76 J/m² too high on average, most of all on nitrides, SiC and diamond, and their differences were worse than predicting none (1.04 against 0.54 J/m²). The dipole is unchecked. Where two metals' barriers were calculated to differ by 0.65 eV or more, the measured difference was typically a third of that, so a ranking of metals is the calculation's, and may not hold in real contacts. The 25 electron barriers that were calculated at 0.6 eV or less, with 1.5 eV or more for holes, were 0.5 eV too low on average. About a fifth of the library was added after this comparison: most of its magnets, ordered alloys and semimetals, every crystal of over 24 atoms, and those with Pr, Nd or a noble gas. Eleven electron barriers with those metals, seven of them Cr's, were then 0.77 eV off, or 0.43 without Cr on BN, which was 2.2 eV too low. Three more were stopped unfinished.", "properties": {"electron barrier": {"bar": "missed, with an error in a change of substrate of 0.63 eV, against a bar of 0.40 and 1.31 for predicting no change", "least_change_taken_as_resolved": "0.65 eV"}, "hole barrier": {"bar": "missed, with an error in a change of substrate of 0.80 eV, against a bar of 0.40 and 1.71 for predicting no change", "least_change_taken_as_resolved": "0.8 eV"}}, "failed": {"a barrier's change between two metals on one substrate": "an error of 0.44 eV, against a bar of 0.40 and 0.38 for predicting no change", "work of separation": "an error in a change of 1.04 J/m², against a bar of 0.45 and 0.54 for predicting no change"}}, "known_limit": "Against measurements of liquid metals on crystals with a gap, this method's works of separation did worse than predicting no change. They are those of ideal, clean faces, and can be many times the measured ones, above all on diamond, SiC and nitrides. Our DFT code often warns that a k-mesh, which is shifted off Γ, lacks the crystal's symmetry. For 107 bulk crystals with that warning, the HSE06 gaps were within 0.1 eV of VASP's. Its effect on the slabs is untested.", "warnings": ["Pb₂ZrTiO₆ is a small ordered cell, which stands for a crystal whose mixed atoms are usually disordered. Its gap and band edges may differ from a random one's by a few tenths of an eV.", "Nothing tests how far the two crystals would react in time, or whether this interface could be grown. Other faces, endings or oxygen contents can give very different values."], "caution": "Some of these results are doubtful; see the notes after them.", "substrate": {"formula": "Pb2ZrTiO6", "space_group": "I4mm", "lattice_lengths_A": [5.683, 5.683, 8.287], "face": "(110)", "cells_in_the_ending": 1, "outer_planes_before_relaxing": "ZrTiO₄, Pb₂O₂ at 2.0 Å", "on_the_relaxed_bare_face": "each element's outermost atom lies at a depth of 0.0 Å for O, 0.3 Å for Zr, 0.3 Å for Ti and 1.6 Å for Pb", "hse06_gap_eV": 3.11, "r2scan_rvv10_gap_without_spin_orbit_coupling_eV": 2.58, "spin_orbit_coupling_included": true, "bare_ionisation_energy_eV": 6.21, "bare_electron_affinity_eV": 3.1}, "film": {"formula": "YZn", "space_group": "Pm-3m", "lattice_lengths_A": [3.553, 3.553, 3.553], "face": "(100)", "cells_in_the_ending": 1, "outer_planes_before_relaxing": "Y, Zn at 1.8 Å", "on_the_relaxed_bare_face": "each element's outermost atom lies at a depth of 0.0 Å for Y and 1.5 Å for Zn", "note": "The lattice lengths are the unstrained crystal's, and the bare levels the strained film's.", "bare_work_function_eV": 3.11}, "fit": "5 cells of YZn(100) on 2 of Pb₂ZrTiO₆(110), with [02-1] along [1-10], in 66.6 Å² and 140 atoms; the film is strained by +4.3% and +1.2% in the plane and −2.5% along its normal", "values": {"electron_barrier_eV": 0.0, "hole_barrier_eV": 3.11, "work_of_separation_J_per_m2": 2.31, "shortest_distance_across_A": 2.2, "interface_dipole_eV": 0.01}, "standard_errors": {"electron_barrier_eV": 0.2, "hole_barrier_eV": 0.2, "interface_dipole_eV": 0.2}, "definitions": {"electron_barrier_eV": "The substrate's conduction edge less the Fermi level.", "hole_barrier_eV": "The Fermi level less the substrate's valence edge.", "work_of_separation_J_per_m2": "The energy to part the interface into two relaxed slabs, with the film still strained.", "shortest_distance_across_A": "The shortest distance between an atom of the substrate and one of the film.", "interface_dipole_eV": "How far joining raises the film's levels against the substrate's, from where a common vacuum level puts them.", "standard_errors": "Rough allowances for tied endings, a field in a slab, charge in r²SCAN's bands or a semimetal's gap on the k-mesh. They aren't statistical, and leave out the method's own error."}, "search": ["the learned potential PET-MAD, with D3's dispersion, relaxed 32 placings of 4 pairs of endings, and has a work of separation of 2.16 J/m² for this one", "Pb₂ZrTiO₆ ends, before relaxing and in one cell of its face, in ZrTiO₄, Pb₂O₂ at 2.0 Å", "YZn ends, before relaxing and in one cell of its face, in Y, Zn at 1.8 Å", "Pb₂ZrTiO₆'s indices are on its ordered cell's axes, and its (110) is the (100) face of its parent perovskite"], "other_endings": ["in the same DFT with Pb₂ZrTiO₆ ending in Pb₂O₂, ZrTiO₄ at 2.1 Å, which ranks 0.63 J/m² behind: electron barrier 0.36 eV, hole barrier 2.76 eV, dipole +0.27 eV and work of separation 1.73 J/m², with a bare ionisation energy of 5.60 eV for Pb₂ZrTiO₆ and Y–O nearest across (its joined cell's furthest atom, of Pb, moved 1.40 Å; less sure, for a rearranged joined cell)", "in the same DFT with YZn ending in Zn, Y at 1.8 Å, which ranks 1.00 J/m² behind: electron barrier 0.20 eV, hole barrier 2.91 eV, dipole +1.09 eV and work of separation 1.30 J/m², with a bare work function of 4.38 eV for YZn and Zn–O nearest across (its joined cell's furthest atom, of Y, moved 1.38 Å; less sure, for a rearranged joined cell)"], "bonding": "shortest distance across 2.20 Å (Y–O, the film's atom first); contacts within 1.17 times their covalent radii and 0.7 Å of both atoms' shortest: Y–O 16.5 per nm² at 2.20–2.43 Å", "structure": {"cell_A": [[5.595, 5.769, 0.0], [-5.949, 5.769, 0.0], [0.0, 0.0, 46.08]], "symbols": "O Pb Pb O Zr Ti O O O O O Pb Pb O Zr Ti O O O O O Pb Pb O Zr Ti O O O O O Pb Pb O Zr Ti O O O O O Pb Pb O Zr Ti O O O O O Pb Pb O Zr Ti O O O O O Pb Pb O Zr Ti O O O O O Pb Pb O Zr Ti O O O O O Pb Pb O Zr Ti O O O O O Pb Pb O Zr Ti O O O O Zn Y Zn Y Zn Y Zn Y Zn Y Zn Y Zn Y Zn Y Zn Y Zn Y Zn Y Zn Y Zn Y Zn Y Zn Y Zn Y Zn Y Zn Y Zn Y Zn Y", "substrate_atoms": 100, "positions_from_the_learned_potential_A": [[-1.15, 7.33, 6.93], [-1.85, 9.63, 7.03], [1.29, 1.42, 6.96], [1.71, 3.7, 7.06], [-1.45, 6.9, 8.93], [1.47, 4.09, 8.88], [-2.52, 8.63, 8.98], [-0.03, 5.16, 8.82], [2.82, 5.53, 8.85], [0.63, 2.26, 9.03], [1.75, 3.92, 10.9], [-4.52, 7.1, 11.04], [-1.76, 9.86, 10.99], [-1.23, 6.88, 11.02], [1.51, 4.14, 12.97], [-1.45, 7.01, 12.97], [0.11, 5.5, 12.97], [-2.77, 8.28, 12.97], [0.28, 2.45, 12.97], [3.16, 5.42, 12.97], [-1.26, 6.82, 14.93], [-1.7, 10.05, 14.98], [-4.5, 7.16, 14.98], [1.72, 3.93, 15.04], [-1.47, 7.02, 16.99], [1.52, 4.12, 16.99], [-2.87, 8.38, 16.99], [0.2, 5.4, 16.99], [3.07, 5.33, 16.99], [0.36, 2.53, 16.99], [1.72, 3.93, 18.94], [-4.5, 7.16, 19.0], [-1.7, 10.05, 19.0], [-1.26, 6.82, 19.06], [1.62, 4.03, 21.05], [-1.49, 7.03, 21.0], [0.13, 5.44, 21.15], [-2.79, 8.28, 21.02], [0.19, 2.52, 21.04], [3.11, 5.46, 21.03], [-1.33, 6.74, 23.0], [-1.49, 10.28, 22.97], [-4.27, 7.31, 23.58], [1.78, 3.98, 23.16], [-1.3, 6.65, 25.07], [1.97, 4.3, 25.14], [-2.73, 8.43, 25.22], [0.34, 5.39, 25.55], [3.01, 5.9, 25.48], [0.3, 2.74, 25.17], [-0.97, 1.56, 6.93], [-1.67, 3.86, 7.03], [1.12, 7.19, 6.96], [1.54, 9.47, 7.06], [4.32, 6.9, 8.93], [1.3, 9.86, 8.88], [-2.34, 2.86, 8.98], [-0.21, 10.93, 8.82], [-2.96, 5.53, 8.85], [0.45, 8.03, 9.03], [-4.03, 3.92, 10.9], [1.26, 7.1, 11.04], [-1.59, 4.09, 10.99], [-1.05, 1.11, 11.02], [1.33, 9.91, 12.97], [4.32, 7.01, 12.97], [-0.07, 11.27, 12.97], [3.0, 8.28, 12.97], [0.1, 8.22, 12.97], [-2.62, 5.42, 12.97], [4.51, 6.82, 14.93], [-1.53, 4.28, 14.98], [1.27, 7.16, 14.98], [1.54, 9.7, 15.04], [4.31, 7.02, 16.99], [1.34, 9.89, 16.99], [2.9, 8.38, 16.99], [0.03, 11.17, 16.99], [-2.7, 5.33, 16.99], [0.18, 8.3, 16.99], [1.54, 9.7, 18.94], [1.27, 7.16, 19.0], [-1.53, 4.28, 19.0], [4.51, 6.82, 19.06], [-4.28, 4.16, 20.97], [-1.25, 1.27, 21.0], [-0.13, 11.25, 21.08], [2.96, 8.31, 21.05], [0.09, 8.21, 21.06], [-2.61, 5.4, 21.01], [4.38, 6.85, 23.02], [-1.34, 4.27, 22.64], [1.29, 7.02, 22.72], [1.5, 9.69, 23.05], [-1.5, 1.85, 24.91], [1.17, 9.78, 24.86], [-2.95, 2.99, 25.79], [-0.18, 11.02, 25.12], [-3.0, 5.48, 25.24], [0.21, 8.12, 25.1], [-1.04, 5.82, 39.15], [-2.27, 8.13, 37.63], [-1.04, 5.83, 35.86], [-2.26, 8.13, 34.16], [-1.04, 5.83, 32.43], [-2.29, 8.15, 30.75], [-0.93, 6.17, 28.76], [-2.61, 8.3, 27.44], [2.46, 4.67, 39.15], [1.23, 6.98, 37.63], [2.46, 4.67, 35.86], [1.23, 6.98, 34.16], [2.46, 4.67, 32.43], [1.24, 7.01, 30.64], [2.35, 4.87, 28.89], [1.4, 7.08, 26.81], [-2.09, 2.36, 39.15], [-3.31, 4.67, 37.63], [-2.09, 2.37, 35.86], [-3.31, 4.67, 34.16], [-2.09, 2.37, 32.43], [-3.27, 4.68, 30.7], [-1.99, 2.15, 28.93], [-3.1, 4.75, 27.39], [-4.54, 6.98, 39.15], [0.18, 3.51, 37.63], [-4.54, 6.98, 35.86], [0.19, 3.52, 34.16], [-4.54, 6.98, 32.43], [0.17, 3.53, 30.7], [-4.68, 6.95, 29.0], [0.08, 3.65, 27.26], [0.01, 9.28, 39.15], [4.73, 5.82, 37.63], [0.01, 9.29, 35.86], [4.73, 5.83, 34.16], [0.01, 9.29, 32.43], [4.72, 5.74, 30.7], [0.06, 9.18, 28.89], [4.82, 5.55, 27.1]], "relaxed_positions_A": [[-1.15, 7.33, 6.93], [-1.85, 9.63, 7.03], [1.29, 1.42, 6.96], [1.71, 3.7, 7.06], [-1.45, 6.9, 8.93], [1.47, 4.09, 8.88], [-2.52, 8.63, 8.98], [-0.03, 5.16, 8.82], [2.82, 5.53, 8.85], [0.63, 2.26, 9.03], [1.75, 3.92, 10.9], [-4.52, 7.1, 11.04], [-1.76, 9.86, 10.99], [-1.23, 6.88, 11.02], [1.51, 4.14, 12.97], [-1.45, 7.01, 12.97], [0.11, 5.5, 12.97], [-2.77, 8.28, 12.97], [0.28, 2.45, 12.97], [3.16, 5.42, 12.97], [-1.26, 6.82, 14.93], [-1.7, 10.05, 14.98], [-4.5, 7.16, 14.98], [1.72, 3.93, 15.04], [-1.47, 7.02, 16.99], [1.52, 4.12, 16.99], [-2.87, 8.38, 16.99], [0.2, 5.4, 16.99], [3.07, 5.33, 16.99], [0.36, 2.53, 16.99], [1.72, 3.93, 18.94], [-4.5, 7.16, 19.0], [-1.7, 10.05, 19.0], [-1.26, 6.82, 19.06], [1.48, 4.16, 21.02], [-1.35, 6.9, 21.06], [0.01, 5.48, 21.0], [-2.76, 8.34, 21.03], [0.34, 2.38, 21.0], [3.1, 5.45, 20.98], [-1.54, 7.05, 23.03], [-1.53, 9.73, 22.67], [-4.1, 7.14, 22.74], [1.83, 3.82, 23.09], [-1.32, 6.57, 25.02], [1.88, 4.06, 24.99], [-2.71, 8.51, 25.33], [0.21, 5.32, 25.67], [2.78, 5.75, 25.09], [0.32, 2.72, 25.14], [-0.97, 1.56, 6.93], [-1.67, 3.86, 7.03], [1.12, 7.19, 6.96], [1.54, 9.47, 7.06], [4.32, 6.9, 8.93], [1.3, 9.86, 8.88], [-2.34, 2.86, 8.98], [-0.21, 10.93, 8.82], [-2.96, 5.53, 8.85], [0.45, 8.03, 9.03], [-4.03, 3.92, 10.9], [1.26, 7.1, 11.04], [-1.59, 4.09, 10.99], [-1.05, 1.11, 11.02], [1.33, 9.91, 12.97], [4.32, 7.01, 12.97], [-0.07, 11.27, 12.97], [3.0, 8.28, 12.97], [0.1, 8.22, 12.97], [-2.62, 5.42, 12.97], [4.51, 6.82, 14.93], [-1.53, 4.28, 14.98], [1.27, 7.16, 14.98], [1.54, 9.7, 15.04], [4.31, 7.02, 16.99], [1.34, 9.89, 16.99], [2.9, 8.38, 16.99], [0.03, 11.17, 16.99], [-2.7, 5.33, 16.99], [0.18, 8.3, 16.99], [1.54, 9.7, 18.94], [1.27, 7.16, 19.0], [-1.53, 4.28, 19.0], [4.51, 6.82, 19.06], [-4.2, 4.11, 21.02], [-1.21, 1.19, 21.01], [-0.13, 11.16, 20.97], [3.05, 8.31, 21.18], [0.07, 8.24, 21.02], [-2.77, 5.57, 20.98], [4.57, 6.69, 22.92], [-1.8, 3.83, 23.49], [1.77, 7.13, 23.11], [1.38, 9.8, 23.14], [-0.97, 1.18, 24.91], [0.88, 9.82, 25.03], [-1.7, 1.77, 26.77], [-0.24, 11.16, 25.77], [-2.97, 5.23, 25.33], [0.26, 8.03, 25.2], [-1.18, 5.96, 39.33], [-2.41, 8.26, 37.81], [-1.18, 5.96, 36.05], [-2.4, 8.27, 34.34], [-1.18, 5.96, 32.61], [-2.34, 8.29, 30.89], [-0.9, 6.21, 28.84], [-2.57, 8.4, 27.53], [2.32, 4.8, 39.33], [1.09, 7.11, 37.81], [2.32, 4.81, 36.05], [1.09, 7.11, 34.34], [2.32, 4.81, 32.61], [1.11, 7.05, 30.88], [2.13, 4.87, 29.02], [1.6, 6.98, 26.76], [-2.23, 2.49, 39.33], [-3.46, 4.8, 37.81], [-2.23, 2.5, 36.05], [-3.45, 4.81, 34.34], [-2.23, 2.5, 32.61], [-3.47, 4.86, 30.86], [-2.31, 2.49, 29.36], [-3.36, 5.04, 27.54], [-4.68, 7.11, 39.33], [0.04, 3.65, 37.81], [-4.68, 7.12, 36.05], [0.05, 3.65, 34.34], [-4.68, 7.11, 32.61], [0.0, 3.69, 30.84], [-4.69, 7.25, 29.26], [-0.19, 3.57, 27.21], [-0.13, 9.42, 39.33], [4.59, 5.96, 37.81], [-0.13, 9.42, 36.05], [4.59, 5.96, 34.34], [-0.13, 9.42, 32.61], [4.56, 5.94, 30.99], [0.08, 9.07, 29.0], [4.8, 5.76, 27.84]], "largest_force_eV_per_A": 0.069}, "notes_on_the_results": {"warnings": ["The Fermi level has reached r²SCAN's own conduction band, whose carriers hold it back, so the barriers are less sure. The edges are read just behind the relaxed atoms.", "The joined cell has rearranged, moving an atom of O in Pb₂ZrTiO₆ by 2.2 Å, and another search could end elsewhere.", "The crystals have begun to react or mix, and the values include that. These atoms have lost at least half of their shortest bonds to their own crystal, and are bonded to the other: 1 O of Pb₂ZrTiO₆ (from Ti to Y).", "The comparison with measurements had no search of the whole zone, and took every spin–orbit shift from r²SCAN, so it doesn't test how the edges of Pb₂ZrTiO₆ are found here."]}, "run_times": ["structure search with the learned potential PET-MAD and D3 (140 atoms): 564 s on 16 vCPUs (AMD EPYC).", "r²SCAN+rVV10 potentials and edges of a bulk crystal in our DFT code (10 atoms): 7 s on 16 vCPUs (AMD EPYC).", "HSE06 band edges of a bulk crystal in our DFT code (10 atoms): 39 s on 16 vCPUs (Intel Xeon).", "r²SCAN+rVV10 relaxation of a slab in our DFT code, 8 runs (40 to 140 atoms): 48 to 1,195 s each on 16 vCPUs (Intel Xeon).", "r²SCAN+rVV10 single point of a slab in our DFT code, 7 runs (40 to 140 atoms): 43 to 454 s each on 16 vCPUs (Intel Xeon).", "HSE06 band edges of Pb₂ZrTiO₆, at listed points and over the zone, in our DFT code (10 atoms): 21 s on 16 vCPUs (AMD EPYC).", "HSE06 band edges of Pb₂ZrTiO₆ over the zone, without and with spin–orbit coupling, each started from r²SCAN, in our DFT code (10 atoms): 351 s on 16 vCPUs (Intel Xeon)."]}